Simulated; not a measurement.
{"series": "Guests on Te's site in BiSbTe3 (P2/m)", "what_changes": "the guest", "about": "These values are gathered from the members' own records, and the series may have further members that aren't given here. A pair of members is compared in the methods that have both. The methods disagree on it if two put it in opposite orders, each by more than any stated margin, and it's otherwise too close to tell if one is within that margin. Signs are counted likewise. A percentage is null where the mean size is within the margin. Agreement between methods doesn't show that they're right.", "quantities": [{"quantity": "the donor level, at which it stops being positive, in eV below the conduction-band bottom", "methods_and_checks": ["Each member is one guest atom in a supercell at one k-point, corrected for the cell's size, and usually by a larger cell in r²SCAN, which in narrow gaps has four. With VASP its structures were searched for in PBEsol and relaxed in r²SCAN, with rVV10 where that is named. The hybrids HSE06 and DD-RSH-CAM, in our DFT code, start mainly from those and from each other's, and r²SCAN's levels are set against HSE06's band edges, so the three aren't independent. Spin–orbit coupling is left out. Where an element has several sites, members may be on different ones. A value that isn't settled is left out, and the members' own records have further doubts. On 104 measured levels r²SCAN was 14% of the gap off on average, which passed our mark. It missed on 3d metals on a site and in Ge. On 105 measured levels HSE06 was 13% of the gap off on average, which passed our mark. It missed on 3d metals on a site, on interstitials and in Ge. On 98 measured levels DD-RSH-CAM was 16% of the gap off on average, which passed our mark. It missed on 3d metals on a site, on interstitials, in Ge, on single acceptors, on interstitial hydrogen and on 3d metals. The tests of the method as it's run here weren't blind: the calculation, and our rules for which values count, were refined after results on those cases had been seen, though nothing was fitted to them. In earlier blind tests against measurement, all three passed our mark on hydrogen and missed it on single donors, and r²SCAN passed it on 3d metals and missed it on single acceptors. A level in the gap is never negative, so the tally of signs says nothing here."], "members": [{"member": "H", "note": "It is (+1/−1) in r²SCAN+rVV10. It isn't settled in HSE06 and DD-RSH-CAM.", "r²SCAN+rVV10": 0.21}, {"member": "B", "note": "None is counted, though there may be one, in r²SCAN+rVV10. It isn't settled in HSE06 and DD-RSH-CAM."}, {"member": "C", "note": "None is counted, though there may be one, in each method."}, {"member": "N", "note": "None was found in each method."}, {"member": "O", "note": "None was found in each method."}, {"member": "F", "note": "It is (+1/−1) in each method.", "r²SCAN+rVV10": 0.16, "HSE06": 0.15, "DD-RSH-CAM": 0.09}, {"member": "Si", "note": "None is counted, though there may be one, in each method."}, {"member": "P", "note": "None was found in each method."}, {"member": "S", "note": "None was found in each method."}, {"member": "Cl", "note": "A hydrogen-like model gives it in each method.", "r²SCAN+rVV10": 0.0, "HSE06": 0.0, "DD-RSH-CAM": 0.0}, {"member": "Ge", "note": "None is counted, though there may be one, in each method."}, {"member": "As", "note": "None was found in each method."}, {"member": "Se", "note": "None was found in each method."}, {"member": "Br", "note": "A hydrogen-like model gives it in each method.", "r²SCAN+rVV10": 0.0, "HSE06": 0.0, "DD-RSH-CAM": 0.0}, {"member": "Sn", "note": "It is (+2/0) in HSE06 and DD-RSH-CAM. It isn't settled in r²SCAN+rVV10.", "HSE06": 0.47, "DD-RSH-CAM": 0.43}, {"member": "I", "note": "A hydrogen-like model gives it in each method.", "r²SCAN+rVV10": 0.0, "HSE06": 0.0, "DD-RSH-CAM": 0.0}], "agreement": {"margin": 0.05, "all methods": {"on_each_member's_sign": {"agree": 2, "disagree": 0, "too_close_to_tell": 3}, "on_each_pair's_order": {"agree": 7, "disagree": 0, "too_close_to_tell": 3}}, "HSE06 against r²SCAN+rVV10": {"on_each_member's_sign": {"agree": 1, "disagree": 0, "too_close_to_tell": 3}, "on_each_pair's_order": {"agree": 3, "disagree": 0, "too_close_to_tell": 3}, "mean_difference": -0.0025, "mean_absolute_difference_as_percent_of_the_mean_size": null, "mean_absolute_difference_in_changes_between_members_as_percent_of_their_mean_size": 6.3}, "DD-RSH-CAM against r²SCAN+rVV10": {"on_each_member's_sign": {"agree": 1, "disagree": 0, "too_close_to_tell": 3}, "on_each_pair's_order": {"agree": 3, "disagree": 0, "too_close_to_tell": 3}, "mean_difference": -0.0175, "mean_absolute_difference_as_percent_of_the_mean_size": null, "mean_absolute_difference_in_changes_between_members_as_percent_of_their_mean_size": 43.8}}}, {"quantity": "the acceptor level, at which it turns negative, in eV above the valence-band top", "methods_and_checks": ["Each member is one guest atom in a supercell at one k-point, corrected for the cell's size, and usually by a larger cell in r²SCAN, which in narrow gaps has four. With VASP its structures were searched for in PBEsol and relaxed in r²SCAN, with rVV10 where that is named. The hybrids HSE06 and DD-RSH-CAM, in our DFT code, start mainly from those and from each other's, and r²SCAN's levels are set against HSE06's band edges, so the three aren't independent. Spin–orbit coupling is left out. Where an element has several sites, members may be on different ones. A value that isn't settled is left out, and the members' own records have further doubts. On 104 measured levels r²SCAN was 14% of the gap off on average, which passed our mark. It missed on 3d metals on a site and in Ge. On 105 measured levels HSE06 was 13% of the gap off on average, which passed our mark. It missed on 3d metals on a site, on interstitials and in Ge. On 98 measured levels DD-RSH-CAM was 16% of the gap off on average, which passed our mark. It missed on 3d metals on a site, on interstitials, in Ge, on single acceptors, on interstitial hydrogen and on 3d metals. The tests of the method as it's run here weren't blind: the calculation, and our rules for which values count, were refined after results on those cases had been seen, though nothing was fitted to them. In earlier blind tests against measurement, all three passed our mark on hydrogen and missed it on single donors, and r²SCAN passed it on 3d metals and missed it on single acceptors. A level in the gap is never negative, so the tally of signs says nothing here."], "members": [{"member": "H", "note": "It is (+1/−1) in r²SCAN+rVV10. It isn't settled in HSE06 and DD-RSH-CAM.", "r²SCAN+rVV10": 0.4}, {"member": "B", "note": "None is counted, though there may be one, in r²SCAN+rVV10. It isn't settled in HSE06 and DD-RSH-CAM."}, {"member": "C", "note": "A hydrogen-like model gives it in each method.", "r²SCAN+rVV10": 0.0, "HSE06": 0.0, "DD-RSH-CAM": 0.0}, {"member": "N", "note": "A hydrogen-like model gives it in each method.", "r²SCAN+rVV10": 0.0, "HSE06": 0.0, "DD-RSH-CAM": 0.0}, {"member": "O", "note": "None was found in each method."}, {"member": "F", "note": "It is (+1/−1) in each method.", "r²SCAN+rVV10": 0.44, "HSE06": 0.48, "DD-RSH-CAM": 0.38}, {"member": "Si", "note": "It is (0/−2) in each method.", "r²SCAN+rVV10": 0.17, "HSE06": 0.24, "DD-RSH-CAM": 0.1}, {"member": "P", "note": "A hydrogen-like model gives it in each method.", "r²SCAN+rVV10": 0.0, "HSE06": 0.0, "DD-RSH-CAM": 0.0}, {"member": "S", "note": "None was found in each method."}, {"member": "Cl", "note": "None is counted, though there may be one, in each method."}, {"member": "Ge", "note": "It is (0/−2) in each method.", "r²SCAN+rVV10": 0.09, "HSE06": 0.15, "DD-RSH-CAM": 0.02}, {"member": "As", "note": "A hydrogen-like model gives it in each method.", "r²SCAN+rVV10": 0.0, "HSE06": 0.0, "DD-RSH-CAM": 0.0}, {"member": "Se", "note": "None was found in each method."}, {"member": "Br", "note": "None is counted, though there may be one, in each method."}, {"member": "Sn", "note": "It is (0/−2) in HSE06 and DD-RSH-CAM. It isn't settled in r²SCAN+rVV10.", "HSE06": 0.22, "DD-RSH-CAM": 0.09}, {"member": "I", "note": "None is counted, though there may be one, in each method."}], "agreement": {"margin": 0.05, "all methods": {"on_each_member's_sign": {"agree": 3, "disagree": 0, "too_close_to_tell": 5}, "on_each_pair's_order": {"agree": 17, "disagree": 0, "too_close_to_tell": 11}}, "HSE06 against r²SCAN+rVV10": {"on_each_member's_sign": {"agree": 3, "disagree": 0, "too_close_to_tell": 4}, "on_each_pair's_order": {"agree": 15, "disagree": 0, "too_close_to_tell": 6}, "mean_difference": 0.0243, "mean_absolute_difference_as_percent_of_the_mean_size": 24.3, "mean_absolute_difference_in_changes_between_members_as_percent_of_their_mean_size": 21.1}, "DD-RSH-CAM against r²SCAN+rVV10": {"on_each_member's_sign": {"agree": 2, "disagree": 0, "too_close_to_tell": 5}, "on_each_pair's_order": {"agree": 11, "disagree": 0, "too_close_to_tell": 10}, "mean_difference": -0.0286, "mean_absolute_difference_as_percent_of_the_mean_size": 28.6, "mean_absolute_difference_in_changes_between_members_as_percent_of_their_mean_size": 23.4}}}, {"quantity": "formation energy from the elements at 0 K, with the Fermi level in mid-gap, in eV", "methods_and_checks": ["The guest comes from its element at 0 K, and any atom that it replaces returns to its own, so no compound limits their chemical potentials. The Fermi level is in the middle of HSE06's gap, and each method has its own lowest charge there. The elements have r²SCAN's structures and magnetic orders in each method, but for weak moments and moves worth under 0.05 eV, and any change that r²SCAN found in a larger supercell is added in each. Unless it's noted otherwise, the r²SCAN and rev-vdW-DF2 values are VASP's, shifted by our DFT code's difference from it on single points in r²SCAN. The HSE06 value comes from the same code and supercells as its levels, with no dispersion forces. The rev-vdW-DF2 value comes from single points in VASP on r²SCAN's structures and spins, at each charge within 0.5 eV of the lowest in r²SCAN. HSE06's and rev-vdW-DF2's formation energies haven't been checked against measurements."], "members": [{"member": "H", "r²SCAN+rVV10": 1.7, "rev-vdW-DF2": 1.68}, {"member": "B", "r²SCAN+rVV10": 3.59, "rev-vdW-DF2": 3.5}, {"member": "C", "r²SCAN+rVV10": 4.42, "HSE06": 4.43, "rev-vdW-DF2": 4.36}, {"member": "N", "r²SCAN+rVV10": 2.3, "HSE06": 2.54, "rev-vdW-DF2": 2.19}, {"member": "O", "r²SCAN+rVV10": -0.69, "HSE06": -0.54, "rev-vdW-DF2": -0.84}, {"member": "F", "r²SCAN+rVV10": -1.96, "HSE06": -1.93, "rev-vdW-DF2": -1.91}, {"member": "Si", "r²SCAN+rVV10": 1.99, "HSE06": 1.96, "rev-vdW-DF2": 1.71}, {"member": "P", "r²SCAN+rVV10": 0.89, "HSE06": 0.89, "rev-vdW-DF2": 0.8}, {"member": "S", "r²SCAN+rVV10": 0.0, "HSE06": 0.04, "rev-vdW-DF2": -0.08}, {"member": "Cl", "r²SCAN+rVV10": -1.02, "HSE06": -0.78, "rev-vdW-DF2": -0.96}, {"member": "Ge", "r²SCAN+rVV10": 1.43, "HSE06": 1.39, "rev-vdW-DF2": 1.12}, {"member": "As", "r²SCAN+rVV10": 0.57, "HSE06": 0.57, "rev-vdW-DF2": 0.48}, {"member": "Se", "r²SCAN+rVV10": -0.25, "HSE06": -0.21, "rev-vdW-DF2": -0.24}, {"member": "Br", "r²SCAN+rVV10": -0.55, "HSE06": -0.54, "rev-vdW-DF2": -0.49}, {"member": "Sn", "r²SCAN+rVV10": 1.1, "HSE06": 1.08, "rev-vdW-DF2": 0.85}, {"member": "I", "r²SCAN+rVV10": -0.05, "HSE06": -0.05, "rev-vdW-DF2": -0.03}], "agreement": {"margin": 0.1, "all methods": {"on_each_member's_sign": {"agree": 14, "disagree": 0, "too_close_to_tell": 2}, "on_each_pair's_order": {"agree": 116, "disagree": 0, "too_close_to_tell": 4}}, "rev-vdW-DF2 against r²SCAN+rVV10": {"on_each_member's_sign": {"agree": 14, "disagree": 0, "too_close_to_tell": 2}, "on_each_pair's_order": {"agree": 117, "disagree": 0, "too_close_to_tell": 3}, "mean_difference": -0.0831, "mean_absolute_difference_as_percent_of_the_mean_size": 7.7, "mean_absolute_difference_in_changes_between_members_as_percent_of_their_mean_size": 6.8}, "HSE06 against r²SCAN+rVV10": {"on_each_member's_sign": {"agree": 12, "disagree": 0, "too_close_to_tell": 2}, "on_each_pair's_order": {"agree": 89, "disagree": 0, "too_close_to_tell": 2}, "mean_difference": 0.0479, "mean_absolute_difference_as_percent_of_the_mean_size": 4.9, "mean_absolute_difference_in_changes_between_members_as_percent_of_their_mean_size": 5.2}}}, {"quantity": "its charge with the Fermi level in mid-gap", "methods_and_checks": ["Each member is one guest atom in a supercell at one k-point, corrected for the cell's size, and usually by a larger cell in r²SCAN, which in narrow gaps has four. With VASP its structures were searched for in PBEsol and relaxed in r²SCAN, with rVV10 where that is named. The hybrids HSE06 and DD-RSH-CAM, in our DFT code, start mainly from those and from each other's, and r²SCAN's levels are set against HSE06's band edges, so the three aren't independent. Spin–orbit coupling is left out. Where an element has several sites, members may be on different ones. A value that isn't settled is left out, and the members' own records have further doubts. On 104 measured levels r²SCAN was 14% of the gap off on average, which passed our mark. It missed on 3d metals on a site and in Ge. On 105 measured levels HSE06 was 13% of the gap off on average, which passed our mark. It missed on 3d metals on a site, on interstitials and in Ge. On 98 measured levels DD-RSH-CAM was 16% of the gap off on average, which passed our mark. It missed on 3d metals on a site, on interstitials, in Ge, on single acceptors, on interstitial hydrogen and on 3d metals. The tests of the method as it's run here weren't blind: the calculation, and our rules for which values count, were refined after results on those cases had been seen, though nothing was fitted to them. In earlier blind tests against measurement, all three passed our mark on hydrogen and missed it on single donors, and r²SCAN passed it on 3d metals and missed it on single acceptors. In the tallies, a charge of 0 or two equal charges count as too close to tell."], "members": [{"member": "H", "r²SCAN+rVV10": 1.0}, {"member": "B", "r²SCAN+rVV10": -1.0}, {"member": "C", "r²SCAN+rVV10": -2.0, "HSE06": -2.0, "DD-RSH-CAM": -2.0}, {"member": "N", "r²SCAN+rVV10": -1.0, "HSE06": -1.0, "DD-RSH-CAM": -1.0}, {"member": "O", "r²SCAN+rVV10": 0.0, "HSE06": 0.0, "DD-RSH-CAM": 0.0}, {"member": "F", "r²SCAN+rVV10": 1.0, "HSE06": 1.0, "DD-RSH-CAM": 1.0}, {"member": "Si", "r²SCAN+rVV10": -2.0, "HSE06": -2.0, "DD-RSH-CAM": -2.0}, {"member": "P", "r²SCAN+rVV10": -1.0, "HSE06": -1.0, "DD-RSH-CAM": -1.0}, {"member": "S", "r²SCAN+rVV10": 0.0, "HSE06": 0.0, "DD-RSH-CAM": 0.0}, {"member": "Cl", "r²SCAN+rVV10": 1.0, "HSE06": 1.0, "DD-RSH-CAM": 1.0}, {"member": "Ge", "r²SCAN+rVV10": -2.0, "HSE06": -2.0, "DD-RSH-CAM": -2.0}, {"member": "As", "r²SCAN+rVV10": -1.0, "HSE06": -1.0, "DD-RSH-CAM": -1.0}, {"member": "Se", "r²SCAN+rVV10": 0.0, "HSE06": 0.0, "DD-RSH-CAM": 0.0}, {"member": "Br", "r²SCAN+rVV10": 1.0, "HSE06": 1.0, "DD-RSH-CAM": 1.0}, {"member": "Sn", "r²SCAN+rVV10": -2.0, "HSE06": -2.0, "DD-RSH-CAM": -2.0}, {"member": "I", "r²SCAN+rVV10": 1.0, "HSE06": 1.0, "DD-RSH-CAM": 1.0}], "agreement": {"all methods": {"on_each_member's_sign": {"agree": 11, "disagree": 0, "too_close_to_tell": 3}, "on_each_pair's_order": {"agree": 73, "disagree": 0, "too_close_to_tell": 18}}, "HSE06 against r²SCAN+rVV10": {"on_each_member's_sign": {"agree": 11, "disagree": 0, "too_close_to_tell": 3}, "on_each_pair's_order": {"agree": 73, "disagree": 0, "too_close_to_tell": 18}, "mean_difference": 0.0, "mean_absolute_difference_as_percent_of_the_mean_size": 0.0, "mean_absolute_difference_in_changes_between_members_as_percent_of_their_mean_size": 0.0}, "DD-RSH-CAM against r²SCAN+rVV10": {"on_each_member's_sign": {"agree": 11, "disagree": 0, "too_close_to_tell": 3}, "on_each_pair's_order": {"agree": 73, "disagree": 0, "too_close_to_tell": 18}, "mean_difference": 0.0, "mean_absolute_difference_as_percent_of_the_mean_size": 0.0, "mean_absolute_difference_in_changes_between_members_as_percent_of_their_mean_size": 0.0}}}, {"quantity": "the distance from the guest to its nearest atom at that charge, in Å", "methods_and_checks": ["It is VASP's, in the first supercell, after a search in PBEsol, and wasn't checked against measurement. Each functional relaxes from the last one's structure, and stops once it's predicted to gain under 8 meV more (16 in r²SCAN, after its first step), so distances may be a few hundredths of an Å off its own minimum, or still the last one's."], "members": [{"member": "H", "r²SCAN+rVV10": 1.8}, {"member": "B", "r²SCAN+rVV10": 2.29}, {"member": "C", "r²SCAN+rVV10": 2.23}, {"member": "N", "r²SCAN+rVV10": 2.08}, {"member": "O", "r²SCAN+rVV10": 2.05}, {"member": "F", "r²SCAN+rVV10": 2.43}, {"member": "Si", "r²SCAN+rVV10": 2.71}, {"member": "P", "r²SCAN+rVV10": 2.62}, {"member": "S", "r²SCAN+rVV10": 2.62}, {"member": "Cl", "r²SCAN+rVV10": 3.19}, {"member": "Ge", "r²SCAN+rVV10": 2.78}, {"member": "As", "r²SCAN+rVV10": 2.75}, {"member": "Se", "r²SCAN+rVV10": 3.1}, {"member": "Br", "r²SCAN+rVV10": 3.26}, {"member": "Sn", "r²SCAN+rVV10": 3.0}, {"member": "I", "r²SCAN+rVV10": 3.22}]}]}